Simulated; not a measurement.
{"material": "Fm-3m NiO(100) on I4₁/amd BaCu₂O₂(001)", "family": "junctions of semiconductors and insulators", "design": {"substrate": "BaCu2O2", "film": "NiO", "fit": 1}, "method": "One abrupt interface between two stoichiometric slabs in vacuum, at 0 K, with the film strained to the substrate. Indices are on the axes of each space group's standard setting. Each crystal was relaxed beforehand in r²SCAN+rVV10 in VASP. The learned potential PET-MAD ranked its faces and endings, and with D3 chose the arrangement, and but for magnetic metals and some other magnets set the film's thinning and inner displacements and each slab's far face, which DFT holds as they are. r²SCAN+rVV10 in our DFT code (PAW, 480 eV, dipole correction) relaxed up to 6 Å on each side of the interface, and the same atoms of each slab alone, for up to three pairs of endings. The values are those of the pair with the highest work of separation less the cost of its two cuts, which is the potential's less what the bare slabs gain in DFT. Band edges are those of the unstrained bulk crystals in HSE06, plus any spin–orbit shift from r²SCAN in VASP, lined up by the atoms' potentials in each slab's middle, and followed to the interface along any field there.", "check_against_measurements": {"summary": "The valence offsets were compared with published measurements on 103 pairs, whatever face was measured, and the conduction offsets on 40, many of them derived from measured gaps. They were 0.91 and 0.93 eV off (root mean square). Half of the valence offsets were within 0.38 eV, but 19 missed by over 1 eV, and the worst by 3.9 eV. Sorted afterwards, those with a face that is said to be made neutral by a partly filled plane, or with a warning of a field, did no better than predicting no change, and those with a gap of over 6 eV were about 1.2 eV off. The work and the dipole are unchecked. About a fifth of the library was added after this comparison: most of its magnets, ordered alloys and semimetals, every crystal of over 24 atoms, and those with Pr, Nd or a noble gas.", "properties": {"valence offset": {"bar": "missed, with a mean error in a change of 0.92 eV, against a bar of 0.35 and 1.76 for predicting no change", "least_change_taken_as_resolved": "0.95 eV"}, "conduction offset": {"bar": "missed, with a mean error in a change of 0.70 eV, against a bar of 0.35 and 1.42 for predicting no change", "least_change_taken_as_resolved": "0.95 eV"}}}, "known_limit": "Our DFT code often warns that a k-mesh, which is shifted off Γ, lacks the crystal's symmetry. For 107 bulk crystals with that warning, the HSE06 gaps were within 0.1 eV of VASP's. Its effect on the slabs is untested.", "warnings": ["HSE06 can miss a magnet's gap by over 1 eV. It makes those of iron(III)'s and chromium(III)'s oxides too wide, and those of manganese(II)'s compounds too narrow.", "Nothing tests how far the two crystals would react in time, or whether this interface could be grown. Other faces, endings or oxygen contents can give very different values."], "caution": "Some of these results are doubtful; see the notes after them.", "substrate": {"formula": "BaCu2O2", "space_group": "I4_1/amd", "lattice_lengths_A": [5.693, 5.693, 10.027], "face": "(001)", "cells_in_the_ending": 1, "outer_planes_before_relaxing": "Cu, BaO₂ at 1.3 Å, Cu₂ at 2.5 Å (the cut goes through a plane of Cu₂, and leaves it partly filled, with Cu)", "on_the_relaxed_bare_face": "each element's outermost atom lies at a depth of 0.0 Å for Ba, 0.0 Å for O and 0.0 Å for Cu", "hse06_gap_eV": 2.58, "r2scan_rvv10_gap_without_spin_orbit_coupling_eV": 1.58, "spin_orbit_coupling_included": true, "bare_ionisation_energy_eV": 4.18, "bare_electron_affinity_eV": 1.6}, "film": {"formula": "NiO", "space_group": "Fm-3m", "lattice_lengths_A": [4.149, 4.149, 4.149], "face": "(100)", "cells_in_the_ending": 1, "outer_planes_before_relaxing": "Ni₂O₂, Ni₂O₂ at 2.1 Å", "on_the_relaxed_bare_face": "each element's outermost atom lies at a depth of 0.0 Å for O and 0.0 Å for Ni", "space_group_note": "The group is that without the spins. The cell was relaxed in a magnetic order of lower symmetry.", "note": "The lattice lengths are the unstrained crystal's, and the bare levels the strained film's.", "hse06_gap_eV": 4.63, "r2scan_rvv10_gap_without_spin_orbit_coupling_eV": 2.4, "spin_orbit_coupling_included": false, "bare_ionisation_energy_eV": 6.01, "bare_electron_affinity_eV": 1.38}, "fit": "2 cells of NiO(100) on 1 of BaCu₂O₂(001), with [011] along [100], in 32.4 Å² and 112 atoms; the film is strained by −2.9% and −3.1% in the plane and +1.8% along its normal", "values": {"valence_offset_eV": -0.38, "conduction_offset_eV": 1.66, "work_of_separation_J_per_m2": 1.11, "shortest_distance_across_A": 2.09, "interface_dipole_eV": 1.44, "alignment": "straddling (type I), with the lower conduction edge in BaCu₂O₂ and the higher valence edge in BaCu₂O₂"}, "standard_errors": {}, "definitions": {"valence_offset_eV": "The film's valence edge less the substrate's.", "conduction_offset_eV": "The film's conduction edge less the substrate's.", "work_of_separation_J_per_m2": "The energy to part the interface into two relaxed slabs, with the film still strained.", "shortest_distance_across_A": "The shortest distance between an atom of the substrate and one of the film.", "interface_dipole_eV": "How far joining raises the film's levels against the substrate's, from where a common vacuum level puts them."}, "search": ["the learned potential PET-MAD, with D3's dispersion, relaxed 32 placings, and has a work of separation of 1.02 J/m² for this one", "BaCu₂O₂ ends, before relaxing and in one cell of its face, in Cu, BaO₂ at 1.3 Å, Cu₂ at 2.5 Å (the cut goes through a plane of Cu₂, and leaves it partly filled, with Cu)", "NiO ends, before relaxing and in one cell of its face, in Ni₂O₂, Ni₂O₂ at 2.1 Å", "the potential has no spin, and was given Mg in place of Ni"], "other_endings": [], "bonding": "shortest distance across 2.09 Å (Ni–O, the film's atom first); contacts within 1.17 times their covalent radii and 0.7 Å of both atoms' shortest: Ni–O 3.1 per nm² at 2.09 Å, O–Cu 3.1 per nm² at 2.25 Å, Ni–Cu 6.2 per nm² at 2.46–2.63 Å, Ni–Ba 3.1 per nm² at 2.77 Å, O–Ba 6.2 per nm² at 3.06–3.07 Å", "magnetism": ["bulk NiO is antiferromagnetic, with 1.6 µB on Ni, which came lowest from 3 collinear starts in VASP's r²SCAN before it was relaxed, by 170 meV for each magnetic atom; longer and non-collinear orders weren't tried, and the real crystal's may differ", "in our DFT code's spheres, which differ from VASP's, its magnetic atoms nearest the interface have 1.4 to 1.6 µB on Ni, against 1.5 µB on Ni at the bare face; inside the slab they have 1.5 µB on Ni", "NiO's cells are counted as magnetic ones, and its slab's moments needn't cancel", "with spins started as in the bulk, the joined cell has 0.0 µB, and its parts 0.0"], "moments_of_the_structures_atoms_bohr_magnetons": [-0.0, 0.0, -0.0, 0.0, -0.0, 0.0, -0.0, -0.0, 0.0, 0.0, 0.0, -0.0, 0.0, 0.0, 0.0, 0.0, 0.0, -0.0, -0.0, -0.0, -0.0, 0.0, 0.0, -0.0, -0.0, -0.0, -0.0, 0.0, 0.0, 0.0, 0.0, -0.0, -0.0, 0.01, 0.01, 0.03, 0.03, -0.01, -0.08, 0.04, 1.54, 0.06, -1.54, -0.06, 1.55, -0.03, -1.55, 0.03, 1.54, -0.0, -1.54, 0.0, 1.54, -0.0, -1.54, 0.0, 1.54, 0.0, -1.54, 0.0, 1.54, 0.0, -1.54, 0.0, 1.53, -0.0, -1.54, -0.01, 1.54, -0.01, -1.54, -0.06, 1.58, -0.04, -1.44, 0.04, 1.54, 0.06, -1.54, -0.06, 1.55, -0.03, -1.55, 0.03, 1.54, -0.0, -1.54, 0.0, 1.54, -0.0, -1.54, 0.0, 1.54, -0.0, -1.54, 0.0, 1.54, -0.0, -1.54, -0.0, 1.55, -0.0, -1.53, 0.0, 1.55, 0.04, -1.55, 0.03, 1.46, -0.06, -1.57, 0.04], "structure": {"cell_A": [[5.693, 0.0, 0.0], [0.0, 5.693, 0.0], [0.0, 0.0, 50.4]], "symbols": "Cu O Ba O Cu Cu O Ba O Cu Cu O Ba O Cu Cu O Ba O Cu Cu O Ba O Cu Cu O Ba O Cu Cu O Ba O Cu Cu O Ba O Cu Ni O Ni O Ni O Ni O Ni O Ni O Ni O Ni O Ni O Ni O Ni O Ni O Ni O Ni O Ni O Ni O Ni O Ni O Ni O Ni O Ni O Ni O Ni O Ni O Ni O Ni O Ni O Ni O Ni O Ni O Ni O Ni O Ni O Ni O Ni O Ni O", "substrate_atoms": 40, "positions_from_the_learned_potential_A": [[5.68, 1.82, 6.57], [5.66, 0.02, 6.54], [2.85, 5.62, 6.51], [2.84, 2.89, 6.92], [4.2, 2.9, 8.12], [1.48, 2.89, 8.12], [5.69, 2.95, 9.19], [5.69, 0.01, 9.15], [2.84, 0.01, 9.23], [2.84, 4.25, 10.37], [2.85, 1.44, 10.38], [2.85, 2.85, 11.58], [0.0, 2.85, 11.69], [5.69, 5.69, 11.79], [1.42, 0.0, 12.94], [4.27, 0.0, 12.94], [2.85, 0.0, 14.09], [2.85, 2.85, 14.2], [5.69, 2.85, 14.3], [0.0, 1.42, 15.45], [0.0, 4.27, 15.45], [0.0, 0.0, 16.6], [2.85, 0.0, 16.7], [2.85, 2.85, 16.81], [4.27, 2.85, 17.96], [1.42, 2.85, 17.96], [0.0, 2.85, 19.1], [0.0, 0.0, 19.21], [2.85, 5.69, 19.31], [2.86, 4.27, 20.45], [2.86, 1.41, 20.48], [2.88, 2.85, 21.61], [0.03, 2.86, 21.7], [0.05, 0.12, 21.82], [1.54, 0.05, 22.89], [4.32, 0.02, 22.99], [2.87, 0.0, 24.15], [2.92, 2.8, 24.14], [5.49, 2.75, 24.33], [0.22, 4.55, 24.4], [2.65, 5.64, 43.88], [1.23, 4.22, 43.89], [2.65, 2.8, 43.88], [1.23, 1.37, 43.89], [1.23, 4.22, 41.75], [2.65, 2.8, 41.73], [1.23, 1.37, 41.75], [2.65, 5.64, 41.73], [2.65, 2.8, 39.61], [1.23, 1.37, 39.59], [2.65, 5.64, 39.61], [1.23, 4.22, 39.59], [1.23, 1.37, 37.46], [2.65, 5.64, 37.46], [1.23, 4.22, 37.46], [2.65, 2.8, 37.46], [2.65, 5.64, 35.35], [1.23, 4.22, 35.35], [2.65, 2.79, 35.35], [1.23, 1.37, 35.35], [1.23, 4.21, 33.24], [2.65, 2.79, 33.24], [1.23, 1.36, 33.24], [2.65, 5.63, 33.24], [2.65, 2.79, 31.09], [1.23, 1.36, 31.12], [2.65, 5.64, 31.08], [1.23, 4.21, 31.12], [1.22, 1.35, 28.92], [2.65, 5.63, 29.02], [1.22, 4.22, 28.94], [2.65, 2.8, 28.99], [2.67, 5.65, 26.33], [1.24, 4.22, 26.66], [2.64, 2.79, 27.03], [1.26, 1.37, 26.77], [5.5, 5.64, 43.88], [4.07, 4.22, 43.89], [5.5, 2.8, 43.88], [4.07, 1.37, 43.89], [4.07, 4.22, 41.75], [5.5, 2.8, 41.73], [4.07, 1.37, 41.75], [5.5, 5.64, 41.73], [5.5, 2.8, 39.61], [4.07, 1.37, 39.59], [5.5, 5.64, 39.61], [4.08, 4.22, 39.59], [4.08, 1.37, 37.46], [5.5, 5.64, 37.46], [4.08, 4.22, 37.46], [5.5, 2.8, 37.46], [5.5, 5.64, 35.35], [4.08, 4.22, 35.35], [5.5, 2.79, 35.35], [4.08, 1.37, 35.35], [4.08, 4.21, 33.24], [5.5, 2.79, 33.24], [4.08, 1.36, 33.24], [5.5, 5.63, 33.24], [5.5, 2.79, 31.07], [4.08, 1.36, 31.12], [5.5, 5.64, 31.09], [4.08, 4.21, 31.12], [4.08, 1.36, 28.92], [5.5, 5.63, 28.94], [4.08, 4.22, 28.91], [5.5, 2.79, 29.0], [5.49, 5.65, 26.85], [4.05, 4.2, 26.74], [5.5, 2.74, 26.39], [4.05, 1.38, 26.77]], "relaxed_positions_A": [[5.68, 1.82, 6.57], [5.66, 0.02, 6.54], [2.85, 5.62, 6.51], [2.84, 2.89, 6.92], [4.2, 2.9, 8.12], [1.48, 2.89, 8.12], [5.69, 2.95, 9.19], [5.69, 0.01, 9.15], [2.84, 0.01, 9.23], [2.84, 4.25, 10.37], [2.85, 1.44, 10.38], [2.85, 2.85, 11.58], [0.0, 2.85, 11.69], [5.69, 5.69, 11.79], [1.42, 0.0, 12.94], [4.27, 0.0, 12.94], [2.85, 0.0, 14.09], [2.85, 2.85, 14.2], [5.69, 2.85, 14.3], [0.0, 1.42, 15.45], [0.0, 4.27, 15.45], [0.0, 0.0, 16.6], [2.85, 0.0, 16.7], [2.85, 2.85, 16.81], [4.27, 2.85, 17.96], [1.42, 2.85, 17.96], [0.0, 2.85, 19.1], [0.0, 0.0, 19.21], [2.85, 5.69, 19.31], [2.86, 4.27, 20.46], [2.86, 1.42, 20.47], [2.88, 2.85, 21.62], [0.04, 2.85, 21.78], [0.04, 0.07, 21.86], [1.5, 0.01, 22.97], [4.35, -0.01, 23.07], [2.87, -0.03, 24.17], [2.93, 2.75, 24.26], [5.57, 2.77, 24.36], [0.22, 4.59, 24.63], [2.65, 5.66, 43.75], [1.22, 4.24, 43.76], [2.65, 2.81, 43.75], [1.22, 1.39, 43.76], [1.22, 4.24, 41.61], [2.65, 2.81, 41.59], [1.22, 1.39, 41.61], [2.65, 5.66, 41.59], [2.65, 2.82, 39.48], [1.22, 1.39, 39.45], [2.65, 5.66, 39.48], [1.23, 4.24, 39.45], [1.23, 1.39, 37.33], [2.65, 5.66, 37.33], [1.23, 4.24, 37.33], [2.65, 2.82, 37.33], [2.65, 5.66, 35.22], [1.23, 4.23, 35.22], [2.65, 2.81, 35.22], [1.23, 1.39, 35.22], [1.23, 4.23, 33.11], [2.65, 2.81, 33.11], [1.23, 1.38, 33.11], [2.65, 5.65, 33.11], [2.65, 2.8, 31.02], [1.22, 1.37, 30.99], [2.65, 5.64, 30.98], [1.22, 4.22, 30.99], [1.22, 1.36, 28.86], [2.64, 5.63, 28.87], [1.22, 4.22, 28.86], [2.64, 2.8, 28.96], [2.67, 5.65, 26.46], [1.22, 4.23, 26.61], [2.62, 2.79, 27.01], [1.25, 1.36, 26.76], [5.49, 5.66, 43.75], [4.07, 4.24, 43.76], [5.49, 2.81, 43.75], [4.07, 1.39, 43.76], [4.07, 4.24, 41.61], [5.49, 2.81, 41.59], [4.07, 1.39, 41.61], [5.49, 5.66, 41.59], [5.49, 2.82, 39.48], [4.07, 1.39, 39.45], [5.49, 5.66, 39.48], [4.07, 4.24, 39.45], [4.07, 1.39, 37.33], [5.5, 5.66, 37.33], [4.07, 4.24, 37.33], [5.5, 2.82, 37.33], [5.5, 5.66, 35.22], [4.07, 4.23, 35.22], [5.5, 2.81, 35.22], [4.07, 1.39, 35.22], [4.07, 4.23, 33.11], [5.5, 2.81, 33.11], [4.07, 1.38, 33.11], [5.5, 5.65, 33.11], [5.5, 2.8, 30.98], [4.07, 1.37, 30.99], [5.49, 5.64, 31.0], [4.07, 4.22, 30.99], [4.07, 1.36, 28.86], [5.5, 5.64, 28.86], [4.08, 4.22, 28.85], [5.5, 2.79, 28.88], [5.47, 5.67, 26.8], [4.05, 4.2, 26.73], [5.49, 2.74, 26.45], [4.04, 1.38, 26.77]], "largest_force_eV_per_A": 0.059}, "notes_on_the_results": {"warnings": ["BaCu₂O₂'s bare levels, and so the dipole, are those of its partly filled plane, and may be far from a real surface's. So may the line-up, where the crystals hardly bond.", "Alone, the slab of BaCu₂O₂ has rearranged, moving an atom of Cu by 1.2 Å, much as in the joined cell. Its bare levels are that slab's, and the work is measured against it."]}, "run_times": ["structure search with the learned potential PET-MAD and D3 (112 atoms): 229 s on 16 vCPUs (AMD EPYC).", "r²SCAN+rVV10 potentials and edges of a bulk crystal in our DFT code, 2 runs (4 to 10 atoms): 6 to 7 s each on 16 vCPUs (AMD EPYC).", "HSE06 band edges of a bulk crystal in our DFT code, 2 runs (4 to 10 atoms): 7 to 9 s each on 16 vCPUs (AMD EPYC).", "r²SCAN+rVV10 relaxation of a slab in our DFT code, 3 runs (40 to 112 atoms): 205 to 1,783 s each on 16 vCPUs (AMD EPYC, Intel Xeon).", "r²SCAN+rVV10 single point of a slab in our DFT code, 3 runs (40 to 112 atoms): 24 to 563 s each on 16 vCPUs (AMD EPYC)."]}